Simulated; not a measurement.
{"material": "P2₁/c La₂Si₂O₇(011) on P2₁/c LaTaO₄(100)", "family": "junctions of semiconductors and insulators", "design": {"substrate": "LaTaO4", "film": "La2Si2O7", "fit": 1}, "method": "One abrupt interface between two stoichiometric slabs in vacuum, at 0 K, with the film strained to the substrate. Indices are on the axes of each space group's standard setting. Each crystal was relaxed beforehand in r²SCAN+rVV10 in VASP. The learned potential PET-MAD ranked its faces and endings, and with D3 chose the arrangement, and but for magnetic metals and some other magnets set the film's thinning and inner displacements and each slab's far face, which DFT holds as they are. r²SCAN+rVV10 in our DFT code (PAW, 480 eV, dipole correction) relaxed up to 6 Å on each side of the interface, and the same atoms of each slab alone, for up to three pairs of endings. The values are those of the pair with the highest work of separation less the cost of its two cuts, which is the potential's less what the bare slabs gain in DFT. Band edges are those of the unstrained bulk crystals in HSE06, plus any spin–orbit shift from r²SCAN in VASP, lined up by the atoms' potentials in each slab's middle, and followed to the interface along any field there.", "check_against_measurements": {"summary": "The valence offsets were compared with published measurements on 103 pairs, whatever face was measured, and the conduction offsets on 40, many of them derived from measured gaps. They were 0.91 and 0.93 eV off (root mean square). Half of the valence offsets were within 0.38 eV, but 19 missed by over 1 eV, and the worst by 3.9 eV. Sorted afterwards, those with a face that is said to be made neutral by a partly filled plane, or with a warning of a field, did no better than predicting no change, and those with a gap of over 6 eV were about 1.2 eV off. The work and the dipole are unchecked. About a fifth of the library was added after this comparison: most of its magnets, ordered alloys and semimetals, every crystal of over 24 atoms, and those with Pr, Nd or a noble gas.", "properties": {"valence offset": {"bar": "missed, with a mean error in a change of 0.92 eV, against a bar of 0.35 and 1.76 for predicting no change", "least_change_taken_as_resolved": "0.95 eV"}, "conduction offset": {"bar": "missed, with a mean error in a change of 0.70 eV, against a bar of 0.35 and 1.42 for predicting no change", "least_change_taken_as_resolved": "0.95 eV"}}}, "warnings": ["Only those faces of La₂Si₂O₇ that have small cells were tried, so it may have one of lower energy.", "Nothing tests how far the two crystals would react in time, or whether this interface could be grown. Other faces, endings or oxygen contents can give very different values."], "caution": "Some of these results are doubtful; see the notes after them.", "substrate": {"formula": "LaTaO4", "space_group": "P2_1/c", "lattice_lengths_A": [7.617, 5.561, 7.799], "face": "(100)", "cells_in_the_ending": 1, "outer_planes_before_relaxing": "La₂O₂, O₂ at 0.3 Å, Ta₂O₂ at 1.6 Å, O₂ at 2.5 Å", "on_the_relaxed_bare_face": "each element's outermost atom lies at a depth of 0.0 Å for O, 0.6 Å for La and 1.4 Å for Ta", "hse06_gap_eV": 5.0, "r2scan_rvv10_gap_without_spin_orbit_coupling_eV": 3.98, "spin_orbit_coupling_included": true, "bare_ionisation_energy_eV": 7.08, "bare_electron_affinity_eV": 2.08}, "film": {"formula": "La2Si2O7", "space_group": "P2_1/c", "lattice_lengths_A": [5.424, 8.746, 14.177], "face": "(011)", "cells_in_the_ending": 1, "outer_planes_before_relaxing": "La, La at 0.4 Å, O₂ at 0.9 Å, O₃ at 1.4 Å (the cut goes through a plane of La₂O, and leaves it partly filled, with La)", "on_the_relaxed_bare_face": "each element's outermost atom lies at a depth of 0.0 Å for La, 0.1 Å for O and 1.1 Å for Si", "note": "The lattice lengths are the unstrained crystal's, and the bare levels the strained film's.", "hse06_gap_eV": 6.95, "r2scan_rvv10_gap_without_spin_orbit_coupling_eV": 5.57, "spin_orbit_coupling_included": true, "bare_ionisation_energy_eV": 5.3, "bare_electron_affinity_eV": -1.65}, "fit": "1 cell of La₂Si₂O₇(011) on 2 of LaTaO₄(100), with [100] along [010], in 86.7 Å² and 276 atoms; the film is strained by +2.5% and −1.2% in the plane and −0.3% along its normal", "values": {"valence_offset_eV": -0.33, "conduction_offset_eV": 1.62, "work_of_separation_J_per_m2": 1.69, "shortest_distance_across_A": 2.31, "interface_dipole_eV": -2.11, "alignment": "straddling (type I), with the lower conduction edge in LaTaO₄ and the higher valence edge in LaTaO₄"}, "standard_errors": {}, "definitions": {"valence_offset_eV": "The film's valence edge less the substrate's.", "conduction_offset_eV": "The film's conduction edge less the substrate's.", "work_of_separation_J_per_m2": "The energy to part the interface into two relaxed slabs, with the film still strained.", "shortest_distance_across_A": "The shortest distance between an atom of the substrate and one of the film.", "interface_dipole_eV": "How far joining raises the film's levels against the substrate's, from where a common vacuum level puts them."}, "search": ["the learned potential PET-MAD, with D3's dispersion, relaxed 32 placings, and has a work of separation of 1.70 J/m² for this one", "LaTaO₄ ends, before relaxing and in one cell of its face, in La₂O₂, O₂ at 0.3 Å, Ta₂O₂ at 1.6 Å, O₂ at 2.5 Å", "La₂Si₂O₇ ends, before relaxing and in one cell of its face, in La, La at 0.4 Å, O₂ at 0.9 Å, O₃ at 1.4 Å (the cut goes through a plane of La₂O, and leaves it partly filled, with La)"], "other_endings": [], "bonding": "shortest distance across 2.31 Å (La–O, the film's atom first); contacts within 1.17 times their covalent radii and 0.7 Å of both atoms' shortest: La–O 10.4 per nm² at 2.31–2.97 Å, O–La 8.1 per nm² at 2.34–2.73 Å", "structure": {"cell_A": [[5.561, 0.0, 0.0], [0.0, 15.598, 0.0], [0.0, 0.0, 57.6]], "symbols": "O O La La O O Ta Ta O O O O O O O O Ta Ta O O La La O O O O La La O O Ta Ta O O O O O O O O Ta Ta O O La La O O O O La La O O Ta Ta O O O O O O O O Ta Ta O O La La O O O O La La O O Ta Ta O O O O O O O O Ta Ta O O La La O O O O La La O O Ta Ta O O O O O O O O Ta Ta O O La La O O O O La La O O Ta Ta O O O O O O O O Ta Ta O O La La O O La La O O O O O La O Si O O Si O Si Si O O O La O O O O La O O O Si Si O Si O O Si O La O O O O O La La La La O O O O O La O Si O O Si O Si Si O O O La O O O O La O O O Si Si O Si O O Si O La O O O O O La La La La O O O O O La O Si O O Si O Si Si O O O La O O O O La O O O Si Si O Si O O Si O La O O O O O La La", "substrate_atoms": 144, "positions_from_the_learned_potential_A": [[0.04, 1.83, 7.26], [2.74, 5.72, 7.26], [4.11, 3.58, 7.87], [4.24, 7.48, 7.88], [2.84, 1.55, 7.58], [5.5, 5.45, 7.58], [1.31, 1.71, 8.69], [1.47, 5.61, 8.69], [0.97, 7.57, 8.78], [1.81, 3.67, 8.78], [3.23, 6.16, 9.71], [5.11, 2.25, 9.71], [2.34, 1.47, 10.42], [0.44, 5.38, 10.42], [4.64, 0.03, 11.31], [3.71, 3.93, 11.31], [4.27, 5.82, 11.33], [4.07, 1.92, 11.33], [2.84, 6.1, 12.59], [5.51, 2.2, 12.59], [1.51, 4.0, 12.64], [1.27, 0.1, 12.64], [5.47, 5.78, 12.93], [2.87, 1.88, 12.93], [0.09, 0.25, 14.69], [2.69, 4.15, 14.69], [4.05, 2.03, 14.98], [4.29, 5.93, 14.98], [2.73, 7.74, 15.03], [0.06, 3.84, 15.03], [1.3, 0.18, 16.29], [1.48, 4.08, 16.29], [0.92, 6.01, 16.3], [1.86, 2.11, 16.3], [3.25, 4.61, 17.14], [5.09, 0.71, 17.14], [2.31, 7.71, 17.95], [0.47, 3.81, 17.95], [4.64, 6.32, 18.79], [3.7, 2.42, 18.79], [4.26, 4.35, 18.8], [4.08, 0.45, 18.8], [2.84, 4.59, 20.06], [5.51, 0.69, 20.06], [1.51, 2.49, 20.11], [1.27, 6.39, 20.11], [5.47, 4.27, 20.4], [2.87, 0.37, 20.4], [0.09, 6.54, 22.15], [2.69, 2.64, 22.15], [4.05, 0.52, 22.44], [4.29, 4.42, 22.44], [2.73, 6.23, 22.49], [0.06, 2.33, 22.49], [1.29, 6.49, 23.71], [1.47, 2.47, 23.76], [0.92, 4.55, 23.85], [1.85, 0.58, 23.78], [3.08, 3.1, 24.73], [5.14, 6.96, 24.65], [2.37, 6.32, 25.31], [0.33, 2.45, 25.31], [4.46, 4.69, 26.25], [3.75, 0.78, 26.23], [4.18, 2.61, 26.34], [4.12, 6.66, 26.32], [2.72, 3.04, 27.56], [0.07, 6.63, 27.5], [1.45, 1.79, 29.22], [1.33, 4.59, 26.58], [5.38, 2.8, 27.83], [2.89, 6.32, 27.8], [0.04, 9.62, 7.26], [2.74, 13.52, 7.26], [4.11, 11.38, 7.87], [4.24, 15.28, 7.88], [2.84, 9.35, 7.58], [5.5, 13.25, 7.58], [1.31, 9.51, 8.69], [1.47, 13.41, 8.69], [0.97, 15.37, 8.78], [1.81, 11.47, 8.78], [3.23, 13.95, 9.71], [5.11, 10.05, 9.71], [2.34, 9.27, 10.42], [0.44, 13.18, 10.42], [4.64, 7.83, 11.31], [3.71, 11.73, 11.31], [4.27, 13.62, 11.33], [4.07, 9.72, 11.33], [2.84, 13.9, 12.59], [5.51, 10.0, 12.59], [1.51, 11.8, 12.64], [1.27, 7.9, 12.64], [5.47, 13.58, 12.93], [2.87, 9.68, 12.93], [0.09, 8.05, 14.69], [2.69, 11.95, 14.69], [4.05, 9.83, 14.98], [4.29, 13.73, 14.98], [2.73, 15.54, 15.03], [0.06, 11.64, 15.03], [1.3, 7.98, 16.29], [1.48, 11.88, 16.29], [0.92, 13.81, 16.3], [1.86, 9.91, 16.3], [3.25, 12.41, 17.14], [5.09, 8.51, 17.14], [2.31, 15.51, 17.95], [0.47, 11.61, 17.95], [4.64, 14.11, 18.79], [3.7, 10.22, 18.79], [4.26, 12.15, 18.8], [4.08, 8.25, 18.8], [2.84, 12.39, 20.06], [5.51, 8.49, 20.06], [1.51, 10.29, 20.11], [1.27, 14.19, 20.11], [5.47, 12.07, 20.4], [2.87, 8.17, 20.4], [0.09, 14.34, 22.15], [2.69, 10.44, 22.15], [4.05, 8.32, 22.44], [4.29, 12.22, 22.44], [2.73, 14.03, 22.49], [0.06, 10.13, 22.49], [1.33, 14.2, 23.85], [1.48, 10.34, 23.75], [0.95, 12.26, 23.77], [1.85, 8.41, 23.7], [3.26, 10.78, 24.66], [5.2, 14.62, 24.76], [2.42, 13.89, 25.43], [0.46, 10.04, 25.41], [4.65, 12.47, 26.47], [3.72, 8.57, 26.38], [4.3, 10.55, 26.29], [4.17, 14.52, 26.49], [2.79, 10.72, 27.55], [0.0, 14.71, 27.76], [1.53, 8.5, 27.56], [1.4, 12.71, 27.47], [5.41, 10.17, 27.9], [2.97, 14.39, 28.02], [1.58, 2.53, 50.34], [1.83, 8.44, 50.2], [0.0, 0.89, 50.17], [2.87, 0.64, 49.84], [4.1, 8.82, 49.97], [1.37, 10.41, 49.58], [3.33, 3.72, 49.7], [1.35, 14.31, 49.19], [0.29, 7.07, 49.0], [4.33, 0.68, 49.11], [0.35, 3.84, 48.91], [3.05, 6.83, 48.88], [4.4, 7.76, 48.79], [2.76, 12.44, 48.53], [4.36, 3.52, 48.46], [1.51, 11.42, 48.34], [4.71, 14.91, 48.36], [0.24, 12.42, 48.21], [4.31, 1.93, 48.06], [1.61, 5.54, 47.54], [4.37, 8.37, 47.25], [3.86, 4.37, 47.2], [2.03, 14.66, 47.12], [1.63, 10.51, 46.99], [4.22, 13.33, 46.64], [1.39, 1.34, 46.07], [0.09, 6.44, 45.89], [1.1, 3.97, 45.8], [4.43, 7.51, 45.87], [1.59, 15.35, 45.74], [3.04, 6.67, 45.59], [1.58, 10.98, 45.45], [2.82, 12.02, 45.12], [0.23, 14.74, 45.09], [1.37, 2.58, 45.06], [0.2, 11.74, 45.02], [4.32, 4.48, 44.9], [2.84, 15.07, 44.73], [4.8, 8.39, 44.57], [1.9, 9.74, 44.47], [2.75, 2.68, 44.17], [0.14, 2.48, 43.95], [1.46, 7.49, 43.78], [4.21, 10.38, 43.62], [1.53, 13.33, 43.32], [4.27, 0.63, 43.17], [0.03, 5.63, 42.99], [2.98, 5.43, 42.76], [3.83, 13.97, 42.46], [0.94, 15.33, 42.37], [2.9, 8.65, 42.21], [1.42, 3.63, 42.04], [5.53, 11.97, 41.92], [4.36, 5.53, 41.88], [5.5, 8.97, 41.85], [2.91, 11.69, 41.82], [4.15, 12.73, 41.49], [2.73, 1.45, 41.4], [4.13, 8.38, 41.19], [1.36, 0.62, 41.1], [4.71, 4.2, 41.05], [0.11, 1.65, 40.97], [4.33, 6.8, 40.87], [1.47, 10.26, 40.4], [4.16, 13.17, 39.93], [3.69, 9.14, 39.84], [2.02, 3.77, 39.84], [1.54, 15.33, 39.75], [4.23, 2.65, 39.28], [1.37, 6.11, 38.81], [0.04, 11.26, 38.72], [1.0, 8.7, 38.62], [4.35, 12.28, 38.58], [1.58, 4.53, 38.5], [2.97, 11.45, 38.28], [1.55, 0.17, 38.19], [2.79, 1.21, 37.86], [0.21, 3.93, 37.84], [1.35, 7.37, 37.8], [0.17, 0.94, 37.76], [4.29, 9.27, 37.65], [2.81, 4.26, 37.47], [4.77, 13.18, 37.31], [1.87, 14.53, 37.21], [2.72, 7.47, 36.92], [0.11, 7.27, 36.7], [1.44, 12.28, 36.52], [4.18, 15.17, 36.36], [1.5, 2.52, 36.06], [4.24, 5.42, 35.91], [0.0, 10.42, 35.73], [2.96, 10.22, 35.51], [3.8, 3.16, 35.21], [0.91, 4.52, 35.11], [2.87, 13.44, 34.95], [1.39, 8.42, 34.78], [5.5, 1.16, 34.66], [4.32, 10.32, 34.64], [5.44, 13.79, 34.57], [2.9, 0.87, 34.62], [4.12, 1.91, 34.25], [2.66, 6.22, 34.11], [4.09, 13.18, 33.87], [1.27, 5.39, 33.83], [4.61, 8.93, 33.91], [0.05, 6.46, 33.83], [4.3, 11.58, 33.6], [1.49, 15.08, 33.2], [4.11, 2.3, 32.69], [3.63, 13.95, 32.53], [1.88, 8.56, 32.47], [1.32, 4.5, 32.48], [4.04, 7.27, 32.19], [1.29, 10.92, 31.52], [5.31, 0.85, 30.8], [0.79, 13.61, 31.61], [3.95, 1.65, 31.22], [1.22, 9.28, 31.2], [2.72, 0.56, 31.12], [1.3, 5.13, 30.95], [2.72, 5.85, 30.76], [5.22, 8.96, 30.93], [1.21, 12.34, 30.74], [5.54, 6.06, 30.8], [4.24, 14.33, 30.15], [2.11, 9.0, 29.87], [3.52, 2.78, 30.19], [1.04, 4.0, 29.82], [2.6, 12.5, 29.92], [0.04, 12.33, 29.6], [4.21, 4.77, 29.2], [3.98, 10.51, 29.7]], "relaxed_positions_A": [[0.04, 1.83, 7.26], [2.74, 5.72, 7.26], [4.11, 3.58, 7.87], [4.24, 7.48, 7.88], [2.84, 1.55, 7.58], [5.5, 5.45, 7.58], [1.31, 1.71, 8.69], [1.47, 5.61, 8.69], [0.97, 7.57, 8.78], [1.81, 3.67, 8.78], [3.23, 6.16, 9.71], [5.11, 2.25, 9.71], [2.34, 1.47, 10.42], [0.44, 5.38, 10.42], [4.64, 0.03, 11.31], [3.71, 3.93, 11.31], [4.27, 5.82, 11.33], [4.07, 1.92, 11.33], [2.84, 6.1, 12.59], [5.51, 2.2, 12.59], [1.51, 4.0, 12.64], [1.27, 0.1, 12.64], [5.47, 5.78, 12.93], [2.87, 1.88, 12.93], [0.09, 0.25, 14.69], [2.69, 4.15, 14.69], [4.05, 2.03, 14.98], [4.29, 5.93, 14.98], [2.73, 7.74, 15.03], [0.06, 3.84, 15.03], [1.3, 0.18, 16.29], [1.48, 4.08, 16.29], [0.92, 6.01, 16.3], [1.86, 2.11, 16.3], [3.25, 4.61, 17.14], [5.09, 0.71, 17.14], [2.31, 7.71, 17.95], [0.47, 3.81, 17.95], [4.64, 6.32, 18.79], [3.7, 2.42, 18.79], [4.26, 4.35, 18.8], [4.08, 0.45, 18.8], [2.84, 4.59, 20.06], [5.51, 0.69, 20.06], [1.51, 2.49, 20.11], [1.27, 6.39, 20.11], [5.47, 4.27, 20.4], [2.87, 0.37, 20.4], [0.09, 6.54, 22.15], [2.69, 2.64, 22.15], [4.05, 0.52, 22.44], [4.29, 4.42, 22.44], [2.73, 6.23, 22.49], [0.06, 2.33, 22.49], [1.29, 6.49, 23.7], [1.47, 2.48, 23.76], [0.92, 4.55, 23.85], [1.86, 0.58, 23.8], [3.1, 3.1, 24.72], [5.12, 6.97, 24.63], [2.37, 6.33, 25.31], [0.33, 2.44, 25.31], [4.47, 4.7, 26.23], [3.75, 0.79, 26.24], [4.18, 2.62, 26.34], [4.11, 6.66, 26.31], [2.72, 3.04, 27.55], [0.07, 6.65, 27.49], [1.45, 1.78, 29.21], [1.32, 4.59, 26.59], [5.38, 2.8, 27.83], [2.89, 6.31, 27.8], [0.04, 9.62, 7.26], [2.74, 13.52, 7.26], [4.11, 11.38, 7.87], [4.24, 15.28, 7.88], [2.84, 9.35, 7.58], [5.5, 13.25, 7.58], [1.31, 9.51, 8.69], [1.47, 13.41, 8.69], [0.97, 15.37, 8.78], [1.81, 11.47, 8.78], [3.23, 13.95, 9.71], [5.11, 10.05, 9.71], [2.34, 9.27, 10.42], [0.44, 13.18, 10.42], [4.64, 7.83, 11.31], [3.71, 11.73, 11.31], [4.27, 13.62, 11.33], [4.07, 9.72, 11.33], [2.84, 13.9, 12.59], [5.51, 10.0, 12.59], [1.51, 11.8, 12.64], [1.27, 7.9, 12.64], [5.47, 13.58, 12.93], [2.87, 9.68, 12.93], [0.09, 8.05, 14.69], [2.69, 11.95, 14.69], [4.05, 9.83, 14.98], [4.29, 13.73, 14.98], [2.73, 15.54, 15.03], [0.06, 11.64, 15.03], [1.3, 7.98, 16.29], [1.48, 11.88, 16.29], [0.92, 13.81, 16.3], [1.86, 9.91, 16.3], [3.25, 12.41, 17.14], [5.09, 8.51, 17.14], [2.31, 15.51, 17.95], [0.47, 11.61, 17.95], [4.64, 14.11, 18.79], [3.7, 10.22, 18.79], [4.26, 12.15, 18.8], [4.08, 8.25, 18.8], [2.84, 12.39, 20.06], [5.51, 8.49, 20.06], [1.51, 10.29, 20.11], [1.27, 14.19, 20.11], [5.47, 12.07, 20.4], [2.87, 8.17, 20.4], [0.09, 14.34, 22.15], [2.69, 10.44, 22.15], [4.05, 8.32, 22.44], [4.29, 12.22, 22.44], [2.73, 14.03, 22.49], [0.06, 10.13, 22.49], [1.33, 14.21, 23.85], [1.48, 10.35, 23.75], [0.95, 12.26, 23.78], [1.85, 8.41, 23.71], [3.27, 10.78, 24.65], [5.19, 14.63, 24.75], [2.41, 13.9, 25.44], [0.47, 10.05, 25.41], [4.66, 12.48, 26.47], [3.71, 8.58, 26.38], [4.3, 10.56, 26.29], [4.16, 14.53, 26.5], [2.8, 10.73, 27.55], [-0.0, 14.72, 27.76], [1.53, 8.51, 27.58], [1.38, 12.72, 27.49], [5.4, 10.17, 27.91], [2.96, 14.41, 28.03], [1.58, 2.53, 50.35], [1.83, 8.44, 50.21], [0.0, 0.89, 50.18], [2.87, 0.64, 49.85], [4.1, 8.82, 49.98], [1.37, 10.41, 49.6], [3.33, 3.72, 49.71], [1.35, 14.31, 49.2], [0.29, 7.07, 49.01], [4.33, 0.68, 49.12], [0.35, 3.83, 48.92], [3.05, 6.82, 48.89], [4.39, 7.76, 48.8], [2.76, 12.44, 48.54], [4.36, 3.52, 48.47], [1.51, 11.42, 48.35], [4.71, 14.91, 48.37], [0.23, 12.42, 48.22], [4.31, 1.93, 48.07], [1.61, 5.54, 47.55], [4.37, 8.37, 47.26], [3.86, 4.37, 47.21], [2.03, 14.66, 47.14], [1.63, 10.51, 47.0], [4.22, 13.33, 46.65], [1.39, 1.34, 46.08], [0.09, 6.44, 45.9], [1.1, 3.97, 45.81], [4.42, 7.51, 45.88], [1.59, 15.35, 45.75], [3.04, 6.67, 45.6], [1.58, 10.98, 45.46], [2.82, 12.02, 45.13], [0.23, 14.74, 45.1], [1.37, 2.58, 45.07], [0.2, 11.74, 45.03], [4.32, 4.47, 44.91], [2.84, 15.07, 44.74], [4.8, 8.39, 44.58], [1.9, 9.74, 44.48], [2.75, 2.68, 44.18], [0.14, 2.48, 43.96], [1.46, 7.48, 43.79], [4.2, 10.38, 43.63], [1.53, 13.33, 43.33], [4.27, 0.63, 43.18], [0.03, 5.62, 43.0], [2.98, 5.43, 42.77], [3.83, 13.97, 42.48], [0.94, 15.32, 42.38], [2.9, 8.64, 42.22], [1.42, 3.63, 42.05], [5.53, 11.97, 41.93], [4.36, 5.53, 41.89], [5.5, 8.97, 41.86], [2.91, 11.69, 41.83], [4.15, 12.73, 41.5], [2.73, 1.45, 41.41], [4.13, 8.37, 41.2], [1.36, 0.62, 41.11], [4.71, 4.2, 41.06], [0.11, 1.65, 40.98], [4.33, 6.79, 40.88], [1.47, 10.26, 40.41], [4.16, 13.17, 39.94], [3.69, 9.14, 39.85], [2.02, 3.76, 39.85], [1.54, 15.33, 39.76], [4.23, 2.64, 39.29], [1.37, 6.11, 38.82], [0.04, 11.25, 38.73], [1.0, 8.7, 38.64], [4.35, 12.28, 38.59], [1.57, 4.53, 38.51], [2.97, 11.45, 38.29], [1.55, 0.17, 38.2], [2.79, 1.21, 37.87], [0.2, 3.93, 37.85], [1.34, 7.37, 37.81], [0.17, 0.94, 37.77], [4.29, 9.26, 37.66], [2.81, 4.26, 37.48], [4.77, 13.18, 37.32], [1.87, 14.53, 37.22], [2.72, 7.47, 36.93], [0.11, 7.27, 36.71], [1.43, 12.27, 36.53], [4.18, 15.17, 36.37], [1.5, 2.52, 36.07], [4.24, 5.42, 35.92], [0.0, 10.41, 35.74], [2.95, 10.22, 35.52], [3.8, 3.16, 35.22], [0.91, 4.52, 35.12], [2.87, 13.43, 34.97], [1.39, 8.42, 34.79], [5.5, 1.16, 34.67], [4.32, 10.32, 34.65], [5.44, 13.79, 34.58], [2.89, 0.87, 34.63], [4.12, 1.91, 34.26], [2.66, 6.22, 34.11], [4.09, 13.17, 33.88], [1.27, 5.39, 33.83], [4.62, 8.92, 33.91], [0.05, 6.46, 33.83], [4.3, 11.57, 33.61], [1.49, 15.07, 33.22], [4.1, 2.3, 32.7], [3.63, 13.94, 32.54], [1.88, 8.55, 32.48], [1.31, 4.49, 32.48], [4.05, 7.26, 32.2], [1.3, 10.92, 31.52], [5.31, 0.86, 30.8], [0.78, 13.62, 31.61], [3.95, 1.65, 31.22], [1.22, 9.29, 31.21], [2.72, 0.55, 31.12], [1.3, 5.12, 30.95], [2.73, 5.84, 30.76], [5.22, 8.96, 30.93], [1.21, 12.35, 30.75], [5.54, 6.06, 30.8], [4.23, 14.33, 30.17], [2.12, 9.0, 29.88], [3.52, 2.78, 30.18], [1.03, 3.99, 29.82], [2.6, 12.51, 29.93], [0.03, 12.33, 29.6], [4.21, 4.78, 29.19], [3.98, 10.52, 29.7]], "largest_force_eV_per_A": 0.04}, "notes_on_the_results": {"warnings": ["Alone, the slab of La₂Si₂O₇ has states deep in its gap, as a face that isn't fully reconstructed does. Its bare levels, the dipole and the work may therefore be far from a real surface's, and so may the line-up where the crystals hardly bond.", "The joined cell has rearranged, moving an atom of La in LaTaO₄ by 1.8 Å and an atom of O in La₂Si₂O₇ by 1.3 Å, and another search could end elsewhere.", "The crystals have begun to react or mix, and the values include that. These atoms have lost at least half of their shortest bonds to their own crystal, and are bonded to the other: 1 La of LaTaO₄ (from O to O)."]}, "run_times": ["structure search with the learned potential PET-MAD and D3 (276 atoms): 633 s on 16 vCPUs (Intel Xeon).", "r²SCAN+rVV10 potentials and edges of a bulk crystal in our DFT code, 2 runs (24 to 44 atoms): 8 to 11 s each on 16 vCPUs (AMD EPYC).", "HSE06 band edges of a bulk crystal in our DFT code, 2 runs (24 to 44 atoms): 14 to 19 s each on 60 vCPUs (AMD EPYC).", "r²SCAN+rVV10 relaxation of a slab in our DFT code, 3 runs (132 to 276 atoms): 353 to 1,546 s each on 16 vCPUs (Intel Xeon).", "r²SCAN+rVV10 single point of a slab in our DFT code, 3 runs (132 to 276 atoms): 140 to 727 s each on 16 vCPUs (Intel Xeon)."]}